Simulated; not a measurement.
{"formula": "Ag4B9Se9", "space_group": "P-1", "property": "effective masses", "method": {"name": "r²SCAN without spin–orbit coupling or phonons, as the bare bands' conductivity masses, averaged over each edge's carriers at 300 K", "program": "The DFT code and BoltzTraP2 26.3.1", "known_error": "In our tests against HSE06 with spin–orbit coupling, r²SCAN's mean masses were 8% off for the electrons of 12 semiconductors and 13% off for the holes of nine, which were mostly too light."}, "notes": ["A carrier's mass is the harmonic mean over directions.", "The distance to the next band is the least at one k-point, among the states within 0.1 eV of the edge.", "Coordinates of k are in the reciprocal axes of the conventional cell.", "The remaining notes are on the crystal's structure and ground state.", "r²SCAN puts Cu's and Ag's filled d levels too high, so such a compound's gap is typically 0.6 to 1.1 eV too narrow, and can close."], "structure": {"cell": {"a": 9.585, "b": 9.682, "c": 9.979, "alpha": 80.87, "beta": 84.36, "gamma": 86.18}, "sites": [["Ag", "2i", 0.0521, 0.4051, 0.1024], ["Ag", "2i", 0.391, 0.6179, 0.4934], ["Ag", "2i", 0.3922, 0.6076, 0.0501], ["Ag", "2i", 0.4001, 0.9117, 0.9065], ["B", "2i", 0.0491, 0.829, 0.5349], ["B", "2i", 0.0572, 0.9171, 0.3646], ["B", "2i", 0.0816, 0.9496, 0.644], ["B", "2i", 0.0927, 0.0939, 0.3715], ["B", "2i", 0.1092, 0.1153, 0.5423], ["B", "2i", 0.1666, 0.6631, 0.7748], ["B", "2i", 0.1728, 0.9569, 0.4806], ["B", "2i", 0.2959, 0.3107, 0.3684], ["B", "2i", 0.3442, 0.8483, 0.2568], ["Se", "2i", 0.1126, 0.6291, 0.5967], ["Se", "2i", 0.1545, 0.8314, 0.2079], ["Se", "2i", 0.1661, 0.8578, 0.8145], ["Se", "2i", 0.2198, 0.2117, 0.2332], ["Se", "2i", 0.2367, 0.5022, 0.8992], ["Se", "2i", 0.2444, 0.258, 0.5617], ["Se", "2i", 0.3756, 0.904, 0.4325], ["Se", "2i", 0.4313, 0.4502, 0.3031], ["Se", "2i", 0.488, 0.1845, 0.8655]], "relaxed_in": "r²SCAN", "starting_structure": "a guess, made by putting other elements into another crystal's structure, and relaxing or resizing it with learned potentials"}, "values": {"electron_mass_mₑ": 0.48, "electron_masses_by_direction_mₑ": {"at 16° from [111]": 0.32, "at 9° from [11−1]": 0.52, "at 15° from [1−10]": 0.83}, "electron_density_of_states_mass_mₑ": 0.49, "effective_density_of_conduction_states_at_300_K_per_cm3": 8.7e+18, "conduction_bottom_at": "Γ", "distance_to_the_next_conduction_band_eV": 0.68, "hole_mass_mₑ": 0.8, "hole_masses_by_direction_mₑ": {"at 15° from [11−1]": 0.45, "at 8° from [1−10]": 0.93, "at 8° from [111]": 2.2}, "hole_density_of_states_mass_mₑ": 0.9, "effective_density_of_valence_states_at_300_K_per_cm3": 2.1e+19, "valence_top_at": "zone-boundary point k = (0, 0, 0.5)", "distance_to_the_next_valence_band_eV": 0.31}, "ground_state": {"method": "r²SCAN", "program": "dft", "energy_above_hull_meV_per_atom": 0, "magnetic_order": "none"}, "notes_on_the_results": {"notes": ["The remaining notes are on the crystal's structure and ground state.", "The crystal's relaxation began in space group P1 with 44 atoms in the primitive cell, and ended within 0.03 Å of the higher symmetry of space group P-1."]}, "run_times": {"this_property": ["r²SCAN single point with band energies, 6 runs (44 atoms, 12 k-points): from 60 s (bands at 42 k-points) to 6.3 min (bands at 320 k-points) on 16 vCPUs (AMD EPYC), summing to 24 min.", "BoltzTraP2, band interpolation and Boltzmann transport (44 atoms, 4 bands, 647 irreducible k-points): 18 s on 4 vCPUs (AMD EPYC).", "Together these used 6.4 vCPU-hours."]}}